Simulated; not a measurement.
{"series": "N replaced by 3 F (1/8 for each (1×1) cell), on bare (100) faces of the class: metallic nitride", "what_changes": "the material, and with it the slab's cell and thickness", "about": "These values are gathered from the members' own records, and the series may have further members that aren't given here. A pair of members is compared in the methods that have both. The methods disagree on it if two put it in opposite orders, each by more than any stated margin, and it's otherwise too close to tell if one is within that margin. Signs are counted likewise. A percentage is null where the mean size is within the margin. Agreement between methods doesn't show that they're right.", "quantities": [{"quantity": "the mean energy of N(surface) + 3 HF(g) → 3 F(surface) + NH₃(g), in eV", "methods_and_checks": [{"for": ["bare HfN(100), at 1.2 per nm²", "bare NbN(100), at 1.3 per nm²", "bare TiN(100), at 1.4 per nm²", "bare VN(100), at 1.5 per nm²", "bare ZrN(100), at 1.2 per nm²"], "about": "r²SCAN+rVV10, on the lowest structures that a search on learned potentials and DFT's relaxations found. A mean or a change counts from the starting surface. RPBE and rev-vdW-DF2 are single points on the r²SCAN+rVV10 structures and lattice, and of those only rev-vdW-DF2 has dispersion. The cell keeps the untreated lattice, so a modified layer can be strained. Energies have no zero-point, thermal or spin–orbit terms, and none is a barrier. These values haven't been checked against measurements."}, {"for": ["bare cubic TaN(100), at 1.3 per nm²"], "about": "r²SCAN+rVV10, on the lowest structures that a search on learned potentials and DFT's relaxations found. A mean or a change counts from the starting surface. RPBE and rev-vdW-DF2 are single points on the r²SCAN+rVV10 structures and lattice, and of those only rev-vdW-DF2 has dispersion. The cell keeps the untreated lattice, so a modified layer can be strained. Energies have no zero-point, thermal or spin–orbit terms, and none is a barrier. These values haven't been checked against measurements. "}], "members": [{"member": "bare HfN(100), at 1.2 per nm²", "note": "The added atoms lie on the surface, and break none of its back bonds. Its own record lists a doubt.", "r²SCAN+rVV10": -5.68, "RPBE": -5.03, "rev-vdW-DF2": -4.69}, {"member": "bare NbN(100), at 1.3 per nm²", "note": "The added atoms lie on the surface, and break none of its back bonds.", "r²SCAN+rVV10": -4.3, "RPBE": -3.52, "rev-vdW-DF2": -3.47}, {"member": "bare TiN(100), at 1.4 per nm²", "note": "The added atoms lie on the surface, and break none of its back bonds.", "r²SCAN+rVV10": -3.57, "RPBE": -2.68, "rev-vdW-DF2": -3.06}, {"member": "bare VN(100), at 1.5 per nm²", "note": "The added atoms lie on the surface, and break none of its back bonds. Its own record lists a doubt.", "r²SCAN+rVV10": -2.86, "RPBE": -1.71, "rev-vdW-DF2": -2.16}, {"member": "bare ZrN(100), at 1.2 per nm²", "note": "The added atoms lie on the surface, and break none of its back bonds.", "r²SCAN+rVV10": -4.66, "RPBE": -3.74, "rev-vdW-DF2": -4.0}, {"member": "bare cubic TaN(100), at 1.3 per nm²", "note": "The added atoms lie on the surface, and break none of its back bonds. Its own record lists a doubt.", "r²SCAN+rVV10": -4.57, "RPBE": -3.57, "rev-vdW-DF2": -3.84}], "agreement": {"margin": 0.03, "all methods": {"on_each_member's_sign": {"agree": 6, "disagree": 0}, "on_each_pair's_order": {"agree": 15, "disagree": 0}}, "RPBE against r²SCAN+rVV10": {"on_each_member's_sign": {"agree": 6, "disagree": 0}, "on_each_pair's_order": {"agree": 15, "disagree": 0}, "mean_difference": 0.898, "mean_absolute_difference_as_percent_of_the_mean_size": 21.0, "mean_absolute_difference_in_changes_between_members_as_percent_of_their_mean_size": 18.1}, "rev-vdW-DF2 against r²SCAN+rVV10": {"on_each_member's_sign": {"agree": 6, "disagree": 0}, "on_each_pair's_order": {"agree": 15, "disagree": 0}, "mean_difference": 0.737, "mean_absolute_difference_as_percent_of_the_mean_size": 17.2, "mean_absolute_difference_in_changes_between_members_as_percent_of_their_mean_size": 16.7}}}, {"quantity": "the change of the work function, in eV", "methods_and_checks": [{"for": ["bare HfN(100), at 1.2 per nm²", "bare NbN(100), at 1.3 per nm²", "bare TiN(100), at 1.4 per nm²", "bare VN(100), at 1.5 per nm²", "bare ZrN(100), at 1.2 per nm²"], "about": "r²SCAN+rVV10, on the lowest structures that a search on learned potentials and DFT's relaxations found. A mean or a change counts from the starting surface. RPBE and rev-vdW-DF2 are single points on the r²SCAN+rVV10 structures and lattice, and of those only rev-vdW-DF2 has dispersion. The cell keeps the untreated lattice, so a modified layer can be strained. Energies have no zero-point, thermal or spin–orbit terms, and none is a barrier. These values haven't been checked against measurements."}, {"for": ["bare cubic TaN(100), at 1.3 per nm²"], "about": "r²SCAN+rVV10, on the lowest structures that a search on learned potentials and DFT's relaxations found. A mean or a change counts from the starting surface. RPBE and rev-vdW-DF2 are single points on the r²SCAN+rVV10 structures and lattice, and of those only rev-vdW-DF2 has dispersion. The cell keeps the untreated lattice, so a modified layer can be strained. Energies have no zero-point, thermal or spin–orbit terms, and none is a barrier. These values haven't been checked against measurements. "}], "members": [{"member": "bare HfN(100), at 1.2 per nm²", "note": "Its own record lists a doubt.", "r²SCAN+rVV10": 1.99, "RPBE": 2.06, "rev-vdW-DF2": 1.9}, {"member": "bare NbN(100), at 1.3 per nm²", "r²SCAN+rVV10": 1.9, "RPBE": 1.86, "rev-vdW-DF2": 1.75}, {"member": "bare TiN(100), at 1.4 per nm²", "r²SCAN+rVV10": 1.5, "RPBE": 1.49, "rev-vdW-DF2": 1.4}, {"member": "bare VN(100), at 1.5 per nm²", "note": "Its own record lists a doubt.", "r²SCAN+rVV10": 1.29, "RPBE": 1.19, "rev-vdW-DF2": 1.14}, {"member": "bare ZrN(100), at 1.2 per nm²", "r²SCAN+rVV10": 1.26, "RPBE": 1.3, "rev-vdW-DF2": 1.16}, {"member": "bare cubic TaN(100), at 1.3 per nm²", "note": "Its own record lists a doubt.", "r²SCAN+rVV10": 1.35, "RPBE": 1.32, "rev-vdW-DF2": 1.23}], "agreement": {"margin": 0.03, "all methods": {"on_each_member's_sign": {"agree": 6, "disagree": 0}, "on_each_pair's_order": {"agree": 13, "disagree": 0, "too_close_to_tell": 2}}, "RPBE against r²SCAN+rVV10": {"on_each_member's_sign": {"agree": 6, "disagree": 0}, "on_each_pair's_order": {"agree": 13, "disagree": 0, "too_close_to_tell": 2}, "mean_difference": -0.0117, "mean_absolute_difference_as_percent_of_the_mean_size": 3.1, "mean_absolute_difference_in_changes_between_members_as_percent_of_their_mean_size": 19.7}, "rev-vdW-DF2 against r²SCAN+rVV10": {"on_each_member's_sign": {"agree": 6, "disagree": 0}, "on_each_pair's_order": {"agree": 14, "disagree": 0, "too_close_to_tell": 1}, "mean_difference": -0.118, "mean_absolute_difference_as_percent_of_the_mean_size": 7.6, "mean_absolute_difference_in_changes_between_members_as_percent_of_their_mean_size": 8.3}}}]}